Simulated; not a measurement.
{"property": "how strain changes a point defect's energies", "host": "monoclinic HfO2", "formula": "HfO2", "defect": "As on a site of Hf", "symbol": "As_Hf", "method": "Plane-wave PAW DFT, in a supercell of 144 sites with one k-point away from Γ, Gaussian smearing of 0.01 eV and no symmetry, at 0 K and without vibrations, dispersion or spin–orbit coupling. Each charge starts from its own lowest site, structure and spin, which a search of many sites, rebonded shapes and random moves had found in r²SCAN and HSE06, without strain. HSE06 relaxed the atoms to 0.005 eV/Å without strain, and to 0.01 at each strain of the series. DD-r²SCAN and r²SCAN each moved the atoms again, without strain. Each method has its own lattice and elastic constants, and its cutoff's middle is 510 eV in HSE06, 570 eV in DD-r²SCAN and 570 eV in r²SCAN. DD-r²SCAN is a dielectric-dependent global hybrid on r²SCAN, whose 22.0% of exact exchange is the inverse of r²SCAN's optical permittivity. Each relaxed cell was searched for lower electronic states. A strained one starts from the unstrained structure and magnetic order, so another form may come lower under strain. Dipoles come from the stress less the perfect supercell's, averaged over the defect's own symmetry. Charged formation energies have Kumagai and Oba's correction, with r²SCAN's static permittivity and its slope in the strain. Their dipoles take the band edge's own slope, in place of the program's estimated offset.", "known_error": "Against measurements, and as a share of their mean size, HSE06 missed the volumes of 12 dopants in Si, Ge, GaAs and diamond by 20% on average, the pressure shifts of 16 levels in Si, Ge, GaAs and InP by 19%, and the traceless dipoles of 6 defects in Si and diamond by 26%, with every clear sign right. Most of those levels' shifts are largely the band's own. No other host was checked, and so no oxide or nitride.", "definitions": "Strain and stress are positive in tension. The conventional cell's a lies along x and its b in the plane of x and y, and tensors are listed as xx, yy, zz, yz, xz and xy. The elastic dipole is minus the formation energy's slope in the strain, with the atoms' chemical potentials fixed. The relaxation volume is that energy's slope in the pressure, where 1 Å³ is 6.24 meV/GPa. It's the crystal's change of volume at a fixed number of sites. An atom's listed neighbours are only its nearest, and may leave out bonds that are over about a tenth longer. A charged defect's values depend on where its electrons go, and have the Fermi level tied to the valence band's top unless they name the conduction band. Where a strain splits either edge, dipoles and slopes take its mean, while the series takes the highest valence state and the lowest conduction one. Under biaxial strain the crystal is a film on the named plane with a free face, and under uniaxial stress a bar along the named direction with free sides, both by linear elasticity. The values hold only for the printed form and its copies under the host's symmetry. Any form on an unlike site or along an unlike bond wasn't strained, though it can lie close in energy and have slopes of the other sign.", "notes": ["By the search it can also take the charge -5, at which it wasn't strained."], "host_crystal": {"space_group": "P2_1/c", "a_b_c_Å": {"HSE06": [5.127, 5.174, 5.302], "DD-r²SCAN": [5.102, 5.164, 5.274], "r²SCAN": [5.113, 5.182, 5.295]}, "β_in_HSE06_degrees": 99.6, "volume_per_atom_Å3": {"HSE06": 11.56, "DD-r²SCAN": 11.42, "r²SCAN": 11.53}, "bulk_modulus_GPa": {"HSE06": 209, "DD-r²SCAN": 202, "r²SCAN": 195}, "elastic_constants_in_HSE06_GPa": {"C11": 358, "C12": 180, "C13": 107, "C15": 45, "C22": 421, "C23": 174, "C25": -9, "C33": 305, "C35": 2, "C44": 97, "C46": -11, "C55": 101, "C66": 141}, "band_gap_eV": {"HSE06": 5.72, "DD-r²SCAN": 6.59, "r²SCAN": 4.59}, "gap_under_pressure_meV_per_GPa": {"HSE06": 0.4, "DD-r²SCAN": 7.8, "r²SCAN": 5.4}, "dipole_to_add_per_unit_charge_for_the_conduction_band_in_HSE06_eV": [0.9, 1.7, -2.1, 0.0, -2.7, 0.0]}, "states": [{"charge": 1, "net_spin_μB": 0, "structure_in_HSE06": {"point_group_within_0.1_Å": "1", "in_words": "One As has 6 O at 1.80 to 2.04 Å, and lies 0.25 Å from a site of Hf, which in the perfect crystal has 7 neighbours at a mean 2.15 Å. The host's other largest moves are O by 0.46 Å, O by 0.43 Å, O by 0.33 Å and O by 0.32 Å.", "nearest_atoms_Å": ["As 0.00 0.00 0.00", "O 1.49 1.00 0.12", "O 0.85 -1.34 -0.89", "O -0.74 1.00 -1.39", "O 0.61 -0.68 1.61", "O -1.49 -1.05 0.55", "O -1.09 1.40 1.01", "O -1.45 -1.38 -2.13"]}, "Bader_charges_and_volumes_in_HSE06": "As +2.88 e and 6.3 Å³; the perfect host's Hf +2.77 e and 9.8 Å³; the perfect host's O -1.39 e and 12.5 Å³", "elastic_dipole_eV": {"HSE06": [-10.1, -12.0, 1.7, 1.9, 3.6, 7.6], "DD-r²SCAN": [-10.7, -13.3, 1.1, 2.0, 3.8, 8.0], "r²SCAN": [-9.1, -11.5, 1.7, 2.0, 3.6, 7.6]}, "relaxation_volume_Å3": {"HSE06": -4.1, "DD-r²SCAN": -4.4, "r²SCAN": -3.7}, "relaxation_volume_with_the_Fermi_level_at_the_conduction_band_Å3": {"HSE06": -4.1, "DD-r²SCAN": -3.1, "r²SCAN": -2.9}, "slopes_of_the_formation_energy": {"meV_per_%_of_biaxial_strain": {"(0 0 1)": {"HSE06": 250, "DD-r²SCAN": 262, "r²SCAN": 233}}, "meV_per_%_of_strain_under_uniaxial_stress": {"[1 0 0]": {"HSE06": 75, "DD-r²SCAN": 73, "r²SCAN": 65}}}}, {"charge": -1, "net_spin_μB": 0, "structure_in_HSE06": {"point_group_within_0.1_Å": "1", "in_words": "One As has 3 O at 1.82 to 1.85 Å, and lies 0.39 Å from a site of Hf, which in the perfect crystal has 7 neighbours at a mean 2.15 Å.", "nearest_atoms_Å": ["As 0.00 0.00 0.00", "O 0.85 -1.38 -0.83", "O 1.47 1.07 0.15", "O 0.44 -0.62 1.69"]}, "Bader_charges_and_volumes_in_HSE06": "As +1.93 e and 11.6 Å³", "elastic_dipole_eV": {"HSE06": [11.5, 3.8, 6.4, 0.0, 0.4, 0.7], "DD-r²SCAN": [13.0, 4.0, 8.6, 0.1, 0.2, 0.7], "r²SCAN": [12.0, 3.8, 7.7, 0.1, 0.4, 0.7]}, "relaxation_volume_Å3": {"HSE06": 6.2, "DD-r²SCAN": 8.1, "r²SCAN": 7.5}, "relaxation_volume_with_the_Fermi_level_at_the_conduction_band_Å3": {"HSE06": 6.1, "DD-r²SCAN": 6.8, "r²SCAN": 6.7}, "slopes_of_the_formation_energy": {"meV_per_%_of_biaxial_strain": {"(0 0 1)": {"HSE06": -93, "DD-r²SCAN": -88, "r²SCAN": -84}}, "meV_per_%_of_strain_under_uniaxial_stress": {"[1 0 0]": {"HSE06": -91, "DD-r²SCAN": -107, "r²SCAN": -96}}}}], "levels": [{"transition": "(+1/-1)", "above_the_valence_band_eV": {"HSE06": 2.33, "DD-r²SCAN": 2.83, "r²SCAN": 1.57}, "growth_of_its_distance_from_the_valence_band_meV_per_GPa": {"HSE06": 32, "DD-r²SCAN": 39, "r²SCAN": 35}, "growth_of_its_distance_from_the_conduction_band_meV_per_GPa": {"HSE06": -32, "DD-r²SCAN": -31, "r²SCAN": -30}}], "agreement_of_the_methods": "Each of the defect's volumes and slopes has 3 methods. Of the 10 that aren't close to zero, they agree on every sign, and their range is a median 14% of the largest size. They agree on the order of the charges' volumes.", "series_in_HSE06": {"hydrostatic_pressure": {"volume_change_%": [-1.5, 0.0, 1.5], "pressure_GPa": [3.05, 0.0, -3.16], "band_gap_eV": [5.732, 5.718, 5.723], "charge_+1": {"change_in_formation_energy_meV": [-84, 0, 69], "the_same_at_the_conduction_band_meV": [-70, 0, 73], "mean_distance_from_As_to_its_5_nearest_O_Å": [1.848, 1.849, 1.845]}, "charge_-1": {"change_in_formation_energy_meV": [132, 0, -114], "mean_distance_from_As_to_its_3_nearest_O_Å": [1.834, 1.832, 1.83]}, "(+1/-1)_above_the_valence_band_eV": [2.437, 2.329, 2.238]}, "biaxial_strain_on_(0 0 1)": {"strain_%": [-2.0, -1.0, 0.0, 1.0, 2.0], "stress_GPa": [-8.91, -4.41, 0.0, 4.24, 8.28], "volume_change_per_unit_strain": 1.08, "band_gap_eV": [5.882, 5.782, 5.718, 5.67, 5.63], "rise_of_the_valence_top_beyond_its_mean_slope_meV": [-37, -8, 0, -7, -28], "charge_+1": {"change_in_formation_energy_meV": [-606, -274, 0, 220, 363], "the_same_at_the_conduction_band_meV": [-442, -211, 0, 171, 275], "mean_distance_from_As_to_its_5_nearest_O_Å": [1.836, 1.843, 1.849, 1.85, 1.827]}, "charge_-1": {"change_in_formation_energy_meV": [173, 89, 0, -99, -208], "mean_distance_from_As_to_its_3_nearest_O_Å": [1.831, 1.831, 1.832, 1.831, 1.83]}, "(+1/-1)_above_the_valence_band_eV": [2.718, 2.51, 2.329, 2.17, 2.043]}, "uniaxial_stress_along_[1 0 0]": {"strain_%": [-1.0, 0.0, 1.0], "stress_GPa": [-2.48, 0.0, 2.59], "volume_change_per_unit_strain": 0.49, "band_gap_eV": [5.737, 5.718, 5.7], "charge_+1": {"change_in_formation_energy_meV": [-73, 0, 72], "the_same_at_the_conduction_band_meV": [-54, 0, 54], "mean_distance_from_As_to_its_5_nearest_O_Å": [1.847, 1.849, 1.851]}, "charge_-1": {"change_in_formation_energy_meV": [90, 0, -92], "mean_distance_from_As_to_its_3_nearest_O_Å": [1.835, 1.832, 1.829]}, "(+1/-1)_above_the_valence_band_eV": [2.41, 2.329, 2.247]}}, "run_times": ["HSE06 relaxation and search for lower states of the perfect supercell, in the DFT code (144 atoms): 42 s on one H200.", "HSE06 relaxation and search for lower states, in the DFT code, 2 runs (144 atoms): 42 to 46 s each on one H200.", "HSE06 relaxations and searches for lower states under strain of the perfect supercell, in the DFT code, 2 runs (144 atoms): 76 to 92 s each on one H200.", "HSE06 relaxations and searches for lower states under strain of the perfect supercell, in the DFT code (144 atoms): 138 s on one H100.", "HSE06 relaxations and searches for lower states under strain, in the DFT code (144 atoms): 264 s on one H200.", "HSE06 relaxations and searches for lower states under strain, in the DFT code (144 atoms): 274 s on one H100.", "DD-r²SCAN relaxation and search for lower states of the perfect supercell, in the DFT code (144 atoms): 56 s on one H200.", "DD-r²SCAN relaxation and search for lower states, in the DFT code, 2 runs (144 atoms): 56 to 58 s each on one H200.", "r²SCAN relaxation and search for lower states of the perfect supercell, in the DFT code (144 atoms): 178 s on 16 vCPUs (AMD EPYC).", "r²SCAN relaxation and search for lower states, in the DFT code, 2 runs (144 atoms): 236 to 241 s each on 16 vCPUs (AMD EPYC)."]}